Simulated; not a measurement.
{"material": "Amm2 BaTiO₃(100) on P4/nmm LaCuOSe(102)", "family": "junctions of semiconductors and insulators", "design": {"substrate": "LaCuOSe", "film": "BaTiO3 Amm2", "fit": 1}, "method": "One abrupt interface between two stoichiometric slabs in vacuum, at 0 K, with the film strained to the substrate. Indices are on the axes of each space group's standard setting. Each crystal was relaxed beforehand in r²SCAN+rVV10 in VASP. The learned potential PET-MAD ranked its faces and endings, and with D3 chose the arrangement, and but for magnetic metals and some other magnets set the film's thinning and inner displacements and each slab's far face, which DFT holds as they are. r²SCAN+rVV10 in our DFT code (PAW, 480 eV, dipole correction) relaxed up to 6 Å on each side of the interface, and the same atoms of each slab alone, for up to three pairs of endings. The values are those of the pair with the highest work of separation less the cost of its two cuts, which is the potential's less what the bare slabs gain in DFT. Band edges are those of the unstrained bulk crystals in HSE06, plus any spin–orbit shift from r²SCAN in VASP, lined up by the atoms' potentials in each slab's middle, and followed to the interface along any field there.", "check_against_measurements": {"summary": "The valence offsets were compared with published measurements on 103 pairs, whatever face was measured, and the conduction offsets on 40, many of them derived from measured gaps. They were 0.91 and 0.93 eV off (root mean square). Half of the valence offsets were within 0.38 eV, but 19 missed by over 1 eV, and the worst by 3.9 eV. Sorted afterwards, those with a face that is said to be made neutral by a partly filled plane, or with a warning of a field, did no better than predicting no change, and those with a gap of over 6 eV were about 1.2 eV off. The work and the dipole are unchecked. About a fifth of the library was added after this comparison: most of its magnets, ordered alloys and semimetals, every crystal of over 24 atoms, and those with Pr, Nd or a noble gas.", "properties": {"valence offset": {"bar": "missed, with a mean error in a change of 0.92 eV, against a bar of 0.35 and 1.76 for predicting no change", "least_change_taken_as_resolved": "0.95 eV"}, "conduction offset": {"bar": "missed, with a mean error in a change of 0.70 eV, against a bar of 0.35 and 1.42 for predicting no change", "least_change_taken_as_resolved": "0.95 eV"}}}, "warnings": ["Nothing tests how far the two crystals would react in time, or whether this interface could be grown. Other faces, endings or oxygen contents can give very different values."], "substrate": {"formula": "LaCuOSe", "space_group": "P4/nmm", "lattice_lengths_A": [4.043, 4.043, 8.748], "face": "(102)", "cells_in_the_ending": 1, "outer_planes_before_relaxing": "CuO, LaSe at 0.6 Å, LaSe at 0.9 Å, CuO at 1.5 Å", "on_the_relaxed_bare_face": "each element's outermost atom lies at a depth of 0.0 Å for O, 0.4 Å for Se, 0.6 Å for Cu and 0.7 Å for La", "hse06_gap_eV": 2.62, "r2scan_rvv10_gap_without_spin_orbit_coupling_eV": 1.82, "spin_orbit_coupling_included": true, "bare_ionisation_energy_eV": 4.48, "bare_electron_affinity_eV": 1.86}, "film": {"formula": "BaTiO3", "space_group": "Amm2", "lattice_lengths_A": [3.972, 5.668, 5.683], "face": "(100)", "cells_in_the_ending": 1, "outer_planes_before_relaxing": "TiO₂, BaO at 2.0 Å", "on_the_relaxed_bare_face": "each element's outermost atom lies at a depth of 0.0 Å for O, 0.1 Å for Ti and 1.9 Å for Ba", "note": "The lattice lengths are the unstrained crystal's, and the bare levels the strained film's.", "hse06_gap_eV": 3.52, "r2scan_rvv10_gap_without_spin_orbit_coupling_eV": 2.44, "spin_orbit_coupling_included": true, "bare_ionisation_energy_eV": 7.54, "bare_electron_affinity_eV": 4.02}, "fit": "3 cells of BaTiO₃(100) on 1 of LaCuOSe(102), with [011] along [010], in 48.2 Å² and 131 atoms; the film is strained by +0.7% and −1.1% in the plane and +0.4% along its normal", "values": {"valence_offset_eV": -2.49, "conduction_offset_eV": -1.59, "work_of_separation_J_per_m2": 1.49, "shortest_distance_across_A": 1.94, "interface_dipole_eV": 0.57, "alignment": "staggered (type II), with the lower conduction edge in BaTiO₃ and the higher valence edge in LaCuOSe"}, "standard_errors": {}, "definitions": {"valence_offset_eV": "The film's valence edge less the substrate's.", "conduction_offset_eV": "The film's conduction edge less the substrate's.", "work_of_separation_J_per_m2": "The energy to part the interface into two relaxed slabs, with the film still strained.", "shortest_distance_across_A": "The shortest distance between an atom of the substrate and one of the film.", "interface_dipole_eV": "How far joining raises the film's levels against the substrate's, from where a common vacuum level puts them."}, "search": ["the learned potential PET-MAD, with D3's dispersion, relaxed 32 placings of 2 pairs of endings, and has a work of separation of 1.56 J/m² for this one", "LaCuOSe ends, before relaxing and in one cell of its face, in CuO, LaSe at 0.6 Å, LaSe at 0.9 Å, CuO at 1.5 Å", "BaTiO₃ ends, before relaxing and in one cell of its face, in TiO₂, BaO at 2.0 Å"], "other_endings": ["in the same DFT with BaTiO₃ ending in BaO, TiO₂ at 2.0 Å, which ranks 0.69 J/m² behind: valence offset −1.62 eV, conduction offset −0.73 eV, dipole −2.16 eV and work of separation 0.80 J/m², with a bare ionisation energy of 3.95 eV for BaTiO₃ and O–Cu nearest across (its joined cell's furthest atom, of La, moved 0.31 Å)"], "bonding": "shortest distance across 1.94 Å (Ti–O, the film's atom first); contacts within 1.17 times their covalent radii and 0.7 Å of both atoms' shortest: Ti–O 2.1 per nm² at 1.94 Å, O–Cu 2.1 per nm² at 2.04 Å, O–La 4.2 per nm² at 2.47–2.75 Å, Ti–Se 2.1 per nm² at 2.69 Å", "structure": {"cell_A": [[4.043, 0.0, 0.0], [0.0, 11.912, 0.0], [0.0, 0.0, 53.76]], "symbols": "Cu O Se La La Se Cu O Cu O Se La La Se Cu O Cu O Se La La Se Cu O Cu O Se La La Se Cu O Cu O Se La La Se Cu O Cu O Se La La Se Cu O Cu O Se La La Se Cu O Ba O Ti O O Ba O Ti O O Ba O Ti O O Ba O Ti O O Ba O Ti O O Ba O Ti O O Ba O Ti O O Ba O Ti O O Ba O Ti O O Ba O Ti O O Ba O Ti O O Ba O Ti O O Ba O Ti O O Ba O Ti O O Ba O Ti O O", "substrate_atoms": 56, "positions_from_the_learned_potential_A": [[0.0, 7.51, 7.88], [0.0, 1.4, 7.36], [4.04, 9.9, 7.72], [4.04, 3.62, 8.03], [2.02, 0.49, 8.11], [2.02, 6.24, 8.11], [2.02, 8.87, 8.8], [2.02, 2.75, 8.8], [0.01, 10.06, 10.18], [4.04, 4.1, 10.28], [0.0, 0.61, 10.74], [4.04, 6.41, 10.91], [2.02, 3.21, 11.16], [2.02, 9.0, 11.27], [2.02, 11.44, 11.72], [2.02, 5.49, 11.74], [0.0, 0.94, 13.22], [0.0, 6.89, 13.22], [0.0, 3.39, 13.7], [0.0, 9.17, 13.86], [2.02, 5.99, 14.05], [2.02, 11.77, 14.21], [2.02, 2.31, 14.7], [2.02, 8.26, 14.7], [0.0, 3.68, 16.18], [0.0, 9.64, 16.18], [0.0, 6.13, 16.67], [0.0, 0.0, 16.83], [2.02, 8.73, 17.02], [2.02, 2.6, 17.18], [2.02, 5.05, 17.67], [2.02, 11.01, 17.67], [0.0, 6.42, 19.15], [0.0, 0.47, 19.15], [0.0, 8.88, 19.64], [0.0, 2.75, 19.8], [2.02, 11.47, 19.99], [2.02, 5.34, 20.15], [2.02, 7.8, 20.64], [2.02, 1.84, 20.64], [4.04, 9.12, 22.14], [0.0, 3.24, 22.09], [4.03, 11.62, 22.54], [0.0, 5.52, 22.76], [2.02, 2.32, 22.95], [2.02, 8.07, 23.16], [2.0, 10.53, 23.43], [2.03, 4.61, 23.55], [0.04, 11.9, 25.05], [4.04, 6.01, 25.13], [0.04, 2.42, 25.55], [4.01, 8.22, 25.98], [2.04, 5.01, 25.89], [2.06, 10.76, 25.92], [2.07, 1.31, 26.41], [2.0, 7.28, 26.61], [3.87, 1.13, 46.36], [1.92, 3.14, 46.4], [1.81, 3.1, 44.51], [1.91, 1.16, 44.49], [3.96, 3.13, 44.5], [3.88, 1.12, 42.45], [1.91, 3.14, 42.46], [1.81, 3.04, 40.49], [1.91, 1.2, 40.49], [3.97, 3.14, 40.49], [3.88, 1.11, 38.5], [1.91, 3.15, 38.5], [1.81, 3.04, 36.5], [1.91, 1.2, 36.5], [3.97, 3.14, 36.5], [3.88, 1.11, 34.51], [1.91, 3.15, 34.51], [1.78, 3.08, 32.58], [1.92, 1.18, 32.54], [4.0, 3.15, 32.53], [3.86, 1.11, 30.54], [1.93, 3.13, 30.57], [1.74, 3.09, 28.73], [1.96, 1.13, 28.48], [4.01, 3.08, 28.71], [3.87, 5.1, 46.36], [1.92, 7.11, 46.4], [1.81, 7.07, 44.51], [1.91, 5.13, 44.49], [3.96, 7.1, 44.5], [3.88, 5.09, 42.45], [1.91, 7.11, 42.46], [1.81, 7.01, 40.49], [1.91, 5.17, 40.49], [3.97, 7.11, 40.49], [3.88, 5.08, 38.5], [1.91, 7.12, 38.5], [1.81, 7.01, 36.5], [1.91, 5.17, 36.5], [3.97, 7.11, 36.5], [3.88, 5.08, 34.51], [1.91, 7.12, 34.51], [1.8, 7.03, 32.55], [1.93, 5.15, 32.52], [4.0, 7.1, 32.51], [3.88, 5.14, 30.44], [1.94, 7.05, 30.49], [1.84, 7.27, 28.56], [1.96, 4.95, 28.33], [4.03, 7.19, 28.42], [3.87, 9.07, 46.36], [1.92, 11.08, 46.4], [1.81, 11.05, 44.51], [1.91, 9.1, 44.49], [3.96, 11.07, 44.5], [3.88, 9.06, 42.45], [1.91, 11.08, 42.46], [1.81, 10.98, 40.49], [1.91, 9.14, 40.49], [3.97, 11.08, 40.49], [3.88, 9.05, 38.5], [1.91, 11.09, 38.5], [1.81, 10.98, 36.5], [1.91, 9.14, 36.5], [3.97, 11.08, 36.5], [3.88, 9.05, 34.51], [1.91, 11.09, 34.51], [1.8, 11.01, 32.55], [1.93, 9.11, 32.51], [3.99, 11.07, 32.53], [3.89, 9.1, 30.53], [1.93, 11.11, 30.54], [1.75, 11.12, 28.58], [1.95, 9.09, 28.63], [4.04, 11.05, 28.57]], "relaxed_positions_A": [[0.0, 7.51, 7.88], [0.0, 1.4, 7.36], [4.04, 9.9, 7.72], [4.04, 3.62, 8.03], [2.02, 0.49, 8.11], [2.02, 6.24, 8.11], [2.02, 8.87, 8.8], [2.02, 2.75, 8.8], [0.01, 10.06, 10.18], [4.04, 4.1, 10.28], [0.0, 0.61, 10.74], [4.04, 6.41, 10.91], [2.02, 3.21, 11.16], [2.02, 9.0, 11.27], [2.02, 11.44, 11.72], [2.02, 5.49, 11.74], [0.0, 0.94, 13.22], [0.0, 6.89, 13.22], [0.0, 3.39, 13.7], [0.0, 9.17, 13.86], [2.02, 5.99, 14.05], [2.02, 11.77, 14.21], [2.02, 2.31, 14.7], [2.02, 8.26, 14.7], [0.0, 3.68, 16.18], [0.0, 9.64, 16.18], [0.0, 6.13, 16.67], [0.0, 0.0, 16.83], [2.02, 8.73, 17.02], [2.02, 2.6, 17.18], [2.02, 5.05, 17.67], [2.02, 11.01, 17.67], [0.0, 6.42, 19.15], [0.0, 0.47, 19.15], [0.0, 8.88, 19.64], [0.0, 2.75, 19.8], [2.02, 11.47, 19.99], [2.02, 5.34, 20.15], [2.02, 7.8, 20.64], [2.02, 1.84, 20.64], [4.04, 9.13, 22.13], [0.0, 3.23, 22.1], [4.02, 11.61, 22.57], [0.01, 5.51, 22.75], [2.02, 2.3, 22.96], [2.02, 8.06, 23.17], [1.99, 10.49, 23.42], [2.03, 4.6, 23.56], [0.04, 11.91, 25.05], [4.05, 6.02, 25.14], [0.03, 2.42, 25.58], [4.02, 8.24, 25.92], [2.04, 5.02, 25.88], [2.05, 10.78, 25.94], [2.07, 1.33, 26.47], [2.0, 7.31, 26.63], [3.88, 1.13, 46.38], [1.92, 3.13, 46.43], [1.82, 3.1, 44.53], [1.91, 1.15, 44.52], [3.96, 3.13, 44.52], [3.89, 1.12, 42.48], [1.92, 3.14, 42.49], [1.81, 3.04, 40.51], [1.92, 1.19, 40.51], [3.98, 3.14, 40.51], [3.89, 1.11, 38.52], [1.92, 3.15, 38.52], [1.81, 3.04, 36.53], [1.92, 1.19, 36.53], [3.98, 3.14, 36.53], [3.89, 1.11, 34.53], [1.92, 3.15, 34.54], [1.79, 3.08, 32.59], [1.92, 1.18, 32.56], [3.99, 3.14, 32.55], [3.87, 1.1, 30.55], [1.94, 3.13, 30.59], [1.75, 3.09, 28.75], [1.96, 1.13, 28.5], [4.01, 3.08, 28.74], [3.88, 5.1, 46.38], [1.92, 7.11, 46.43], [1.82, 7.07, 44.53], [1.91, 5.12, 44.52], [3.96, 7.1, 44.52], [3.89, 5.09, 42.48], [1.92, 7.11, 42.49], [1.81, 7.01, 40.51], [1.92, 5.16, 40.51], [3.98, 7.11, 40.51], [3.89, 5.08, 38.52], [1.92, 7.12, 38.52], [1.81, 7.01, 36.53], [1.92, 5.16, 36.53], [3.98, 7.11, 36.53], [3.89, 5.08, 34.53], [1.92, 7.12, 34.54], [1.8, 7.03, 32.54], [1.93, 5.14, 32.55], [4.0, 7.1, 32.54], [3.88, 5.14, 30.45], [1.94, 7.05, 30.53], [1.83, 7.26, 28.56], [1.96, 4.96, 28.35], [4.03, 7.19, 28.46], [3.88, 9.07, 46.38], [1.92, 11.08, 46.43], [1.82, 11.04, 44.53], [1.91, 9.1, 44.52], [3.96, 11.07, 44.52], [3.89, 9.06, 42.48], [1.92, 11.08, 42.49], [1.81, 10.98, 40.51], [1.92, 9.13, 40.51], [3.98, 11.08, 40.51], [3.89, 9.05, 38.52], [1.92, 11.09, 38.52], [1.81, 10.98, 36.53], [1.92, 9.13, 36.53], [3.98, 11.08, 36.53], [3.89, 9.05, 34.53], [1.92, 11.09, 34.54], [1.8, 11.01, 32.56], [1.93, 9.11, 32.53], [3.99, 11.07, 32.56], [3.89, 9.09, 30.54], [1.93, 11.11, 30.57], [1.75, 11.1, 28.6], [1.94, 9.09, 28.67], [4.03, 11.04, 28.6]], "largest_force_eV_per_A": 0.037}, "run_times": ["structure search with the learned potential PET-MAD and D3 (131 atoms): 247 s on 16 vCPUs (Intel Xeon).", "r²SCAN+rVV10 potentials and edges of a bulk crystal in our DFT code, 2 runs (5 to 8 atoms): 5 to 17 s each on 16 vCPUs (AMD EPYC, Intel Xeon).", "HSE06 band edges of a bulk crystal in our DFT code, 2 runs (5 to 8 atoms): 14 to 19 s each on 16 vCPUs (Intel Xeon).", "r²SCAN+rVV10 relaxation of a slab in our DFT code, 5 runs (56 to 131 atoms): 56 to 746 s each on 16 vCPUs (AMD EPYC, Intel Xeon).", "r²SCAN+rVV10 single point of a slab in our DFT code, 5 runs (56 to 131 atoms): 44 to 405 s each on 16 vCPUs (AMD EPYC, Intel Xeon)."]}